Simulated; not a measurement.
{"series": "Selective deposition: Mo(PhEt)₂ [bis(ethylbenzene)molybdenum] on a layer of EtOH [ethanol] on each surface", "what_changes": "the surface", "about": "These values are gathered from the members' own records, and the series may have further members that aren't given here. A pair of members is compared in the methods that have both. The methods disagree on it if two put it in opposite orders, each by more than any stated margin, and it's otherwise too close to tell if one is within that margin. Signs are counted likewise. A percentage is null where the mean size is within the margin. Agreement between methods doesn't show that they're right.", "quantities": [{"quantity": "the whole precursor's adsorption energy on the full layer, in eV", "methods_and_checks": ["Plane-wave PAW DFT on slabs in the DFT code. Learned potentials proposed the structures, r²SCAN+rVV10 converged them, and any other method is a single point on those. Energies have no zero-point terms. Each member has the fastest of its searched reactions, by transition-state theory at 250 °C and 10 Pa, so the sort can change along the series. A product can fall back until its by-product leaves, or until a further step uses it up, which is assumed to take a second. An H atom that splits off an arriving molecule on a metal is assumed not to return. The layer is one packing in a small periodic cell, on an ideal slab, and a missing molecule repeats in every cell. A real layer has a range of gaps, and boundaries and dirt, and can spread aside to make room. A co-reactant can also change it, as by hydrolysing a silane's remaining ligands. So these numbers don't say whether a real film grows. No barrier in a layer has been checked against a measurement. Forty cases on layers were searched again, from another seed and with twice the effort. In r²SCAN+rVV10, 76 bound states moved by 0.06 eV on average (5% of the binding), and three were lower by 0.2 to 0.9 eV. 126 reactions' tops moved by 0.15 eV (13% of their mean distance from the gas's level): 12 were lower by 0.2 to 1.3 eV, and 14 higher by 0.2 to 1.0. So the fastest rate at 250 °C moved over a hundredfold on 17 of 75 faces. Both searches share their potentials and their rules for sites, and can miss the same path. These are calculated steps on ideal slabs, and no forecast of whether or where a film grows, even where the methods agree. A rule that we built on such steps called 22 of 50 published cases of selective deposition rightly (44%), where always saying “no selectivity” gets 25."], "members": [{"member": "amorphous Al₂O₃ with 7.2 OH per nm²", "r²SCAN+rVV10": -0.72, "rev-vdW-DF2": -0.66, "optB88-vdW": -0.99, "HSE06-D3(BJ)": -0.78}, {"member": "bare Mo(110)", "r²SCAN+rVV10": -0.62, "rev-vdW-DF2": -0.53, "optB88-vdW": -0.79}, {"member": "bare W(110)", "r²SCAN+rVV10": -0.73, "rev-vdW-DF2": -0.63, "optB88-vdW": -0.95}]}, {"quantity": "the energy of the fastest reaction's top on the full layer, from the reactants, in eV", "methods_and_checks": ["Plane-wave PAW DFT on slabs in the DFT code. Learned potentials proposed the structures, r²SCAN+rVV10 converged them, and any other method is a single point on those. Energies have no zero-point terms. Each member has the fastest of its searched reactions, by transition-state theory at 250 °C and 10 Pa, so the sort can change along the series. A product can fall back until its by-product leaves, or until a further step uses it up, which is assumed to take a second. An H atom that splits off an arriving molecule on a metal is assumed not to return. The layer is one packing in a small periodic cell, on an ideal slab, and a missing molecule repeats in every cell. A real layer has a range of gaps, and boundaries and dirt, and can spread aside to make room. A co-reactant can also change it, as by hydrolysing a silane's remaining ligands. So these numbers don't say whether a real film grows. No barrier in a layer has been checked against a measurement. Forty cases on layers were searched again, from another seed and with twice the effort. In r²SCAN+rVV10, 76 bound states moved by 0.06 eV on average (5% of the binding), and three were lower by 0.2 to 0.9 eV. 126 reactions' tops moved by 0.15 eV (13% of their mean distance from the gas's level): 12 were lower by 0.2 to 1.3 eV, and 14 higher by 0.2 to 1.0. So the fastest rate at 250 °C moved over a hundredfold on 17 of 75 faces. Both searches share their potentials and their rules for sites, and can miss the same path. These are calculated steps on ideal slabs, and no forecast of whether or where a film grows, even where the methods agree. A rule that we built on such steps called 22 of 50 published cases of selective deposition rightly (44%), where always saying “no selectivity” gets 25."], "members": [{"member": "amorphous Al₂O₃ with 7.2 OH per nm²", "note": "[C₂H₅O]* + Mo(PhEt)₂ → [C₂H₅O]Mo(PhEt)* + PhEt, where the inhibitor's group is in square brackets.", "r²SCAN+rVV10": 2.03, "rev-vdW-DF2": 2.27, "optB88-vdW": 1.76, "HSE06-D3(BJ)": 2.27}, {"member": "bare Mo(110)", "note": "Mo(PhEt)₂ → C₁₆H₁₉Mo* + H*, by C–H scission.", "r²SCAN+rVV10": 0.64, "rev-vdW-DF2": 0.92, "optB88-vdW": 0.73}, {"member": "bare W(110)", "note": "Mo(PhEt)₂ → C₁₆H₁₉Mo* + H*, by C–H scission.", "r²SCAN+rVV10": 1.73, "rev-vdW-DF2": 2.01, "optB88-vdW": 1.76}]}, {"quantity": "the whole precursor's adsorption energy on the layer with one molecule missing, in eV", "methods_and_checks": ["Plane-wave PAW DFT on slabs in the DFT code. Learned potentials proposed the structures, r²SCAN+rVV10 converged them, and any other method is a single point on those. Energies have no zero-point terms. Each member has the fastest of its searched reactions, by transition-state theory at 250 °C and 10 Pa, so the sort can change along the series. A product can fall back until its by-product leaves, or until a further step uses it up, which is assumed to take a second. An H atom that splits off an arriving molecule on a metal is assumed not to return. The layer is one packing in a small periodic cell, on an ideal slab, and a missing molecule repeats in every cell. A real layer has a range of gaps, and boundaries and dirt, and can spread aside to make room. A co-reactant can also change it, as by hydrolysing a silane's remaining ligands. So these numbers don't say whether a real film grows. No barrier in a layer has been checked against a measurement. Forty cases on layers were searched again, from another seed and with twice the effort. In r²SCAN+rVV10, 76 bound states moved by 0.06 eV on average (5% of the binding), and three were lower by 0.2 to 0.9 eV. 126 reactions' tops moved by 0.15 eV (13% of their mean distance from the gas's level): 12 were lower by 0.2 to 1.3 eV, and 14 higher by 0.2 to 1.0. So the fastest rate at 250 °C moved over a hundredfold on 17 of 75 faces. Both searches share their potentials and their rules for sites, and can miss the same path. These are calculated steps on ideal slabs, and no forecast of whether or where a film grows, even where the methods agree. A rule that we built on such steps called 22 of 50 published cases of selective deposition rightly (44%), where always saying “no selectivity” gets 25."], "members": [{"member": "amorphous Al₂O₃ with 7.2 OH per nm²", "r²SCAN+rVV10": -0.95, "rev-vdW-DF2": -0.84, "optB88-vdW": -1.28, "HSE06-D3(BJ)": -1.0}, {"member": "bare Mo(110)", "r²SCAN+rVV10": -0.8, "rev-vdW-DF2": -0.63, "optB88-vdW": -0.93}, {"member": "bare W(110)", "r²SCAN+rVV10": -0.72, "rev-vdW-DF2": -0.61, "optB88-vdW": -0.91}]}, {"quantity": "the energy of the fastest reaction's top on the layer with one molecule missing, from the reactants, in eV", "methods_and_checks": ["Plane-wave PAW DFT on slabs in the DFT code. Learned potentials proposed the structures, r²SCAN+rVV10 converged them, and any other method is a single point on those. Energies have no zero-point terms. Each member has the fastest of its searched reactions, by transition-state theory at 250 °C and 10 Pa, so the sort can change along the series. A product can fall back until its by-product leaves, or until a further step uses it up, which is assumed to take a second. An H atom that splits off an arriving molecule on a metal is assumed not to return. The layer is one packing in a small periodic cell, on an ideal slab, and a missing molecule repeats in every cell. A real layer has a range of gaps, and boundaries and dirt, and can spread aside to make room. A co-reactant can also change it, as by hydrolysing a silane's remaining ligands. So these numbers don't say whether a real film grows. No barrier in a layer has been checked against a measurement. Forty cases on layers were searched again, from another seed and with twice the effort. In r²SCAN+rVV10, 76 bound states moved by 0.06 eV on average (5% of the binding), and three were lower by 0.2 to 0.9 eV. 126 reactions' tops moved by 0.15 eV (13% of their mean distance from the gas's level): 12 were lower by 0.2 to 1.3 eV, and 14 higher by 0.2 to 1.0. So the fastest rate at 250 °C moved over a hundredfold on 17 of 75 faces. Both searches share their potentials and their rules for sites, and can miss the same path. These are calculated steps on ideal slabs, and no forecast of whether or where a film grows, even where the methods agree. A rule that we built on such steps called 22 of 50 published cases of selective deposition rightly (44%), where always saying “no selectivity” gets 25."], "members": [{"member": "amorphous Al₂O₃ with 7.2 OH per nm²", "note": "[C₂H₅O]* + Mo(PhEt)₂ → [C₂H₅O]Mo(PhEt)* + PhEt, where the inhibitor's group is in square brackets. Its top is a constrained structure, and no saddle. The path was still rising at its top, so the true one may be higher, unless that rise was only the springs' strain.", "r²SCAN+rVV10": 2.11, "rev-vdW-DF2": 2.35, "optB88-vdW": 1.81, "HSE06-D3(BJ)": 2.18}, {"member": "bare Mo(110)", "note": "Mo(PhEt)₂ → C₁₆H₁₉Mo* + H*, by C–H scission. Somewhere on its path inhibitors have moved across the face, with no barrier calculated for that.", "r²SCAN+rVV10": 0.25, "rev-vdW-DF2": 0.51, "optB88-vdW": 0.34}, {"member": "bare W(110)", "note": "Mo(PhEt)₂ → C₁₆H₁₉Mo* + H*, by C–H scission. Somewhere on its path inhibitors have moved across the face, with no barrier calculated for that.", "r²SCAN+rVV10": 0.92, "rev-vdW-DF2": 1.14, "optB88-vdW": 0.92}]}]}